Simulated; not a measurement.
{"series": "Adsorption of SiMe3(NHSiMe3) on Si(111)", "what_changes": "how the surface is ended", "about": "These values are gathered from the members' own records, and the series may have further members that aren't given here. A pair of members is compared in the methods that have both. The methods disagree on it if two put it in opposite orders, each by more than any stated margin, and it's otherwise too close to tell if one is within that margin. Signs are counted likewise. A percentage is null where the mean size is within the margin. Agreement between methods doesn't show that they're right.", "quantities": [{"quantity": "adsorption energy, in eV", "methods_and_checks": ["Plane-wave PAW DFT, with one adsorbate in a periodic slab's cell. A learned potential proposed the poses, r²SCAN+rVV10 relaxed the best, and the other functionals took its lowest structure, which they relaxed again on metals and left as it was elsewhere, so another form may be lower in them. Each value is for the lowest structure found in which the adsorbate stays whole, counted from the clean slab and the free adsorbate, and is negative for binding. A member that reacted in every start, or in effect in its lowest structure, is missing. Reactions weren't searched for and no barrier was calculated, so a member with no remark on a lower product may be only metastable too. Members can also differ in their cell, as each one's coverage shows, and unlike surfaces in their slab's thickness and in how fully they're ended."], "members": [{"member": "Si(111), with one CH₃ on each top Si atom", "note": "0.9 per nm²; no bond to the surface; its class is unchecked against measurements", "r²SCAN+rVV10": -0.43, "rev-vdW-DF2": -0.41, "RPBE-D3": -0.43, "HSE06-D3": -0.48, "ωB97M-V": -0.5}, {"member": "Si(111), with one Cl on each top Si atom", "note": "0.9 per nm²; no bond to the surface; its class is unchecked against measurements", "r²SCAN+rVV10": -0.45, "rev-vdW-DF2": -0.44, "RPBE-D3": -0.47, "HSE06-D3": -0.55, "ωB97M-V": -0.53}, {"member": "Si(111), with one H on each top Si atom", "note": "0.9 per nm²; no bond to the surface; its class is unchecked against measurements", "r²SCAN+rVV10": -0.39, "rev-vdW-DF2": -0.43, "RPBE-D3": -0.45, "HSE06-D3": -0.57, "ωB97M-V": -0.51}], "agreement": {"margin": 0.05, "all methods": {"on_each_member's_sign": {"agree": 3, "disagree": 0}, "on_each_pair's_order": {"agree": 0, "disagree": 0, "too_close_to_tell": 3}}, "rev-vdW-DF2 against r²SCAN+rVV10": {"on_each_member's_sign": {"agree": 3, "disagree": 0}, "on_each_pair's_order": {"agree": 0, "disagree": 0, "too_close_to_tell": 3}, "mean_difference": -0.00333, "mean_absolute_difference_as_percent_of_the_mean_size": 5.5, "mean_absolute_difference_in_changes_between_members_as_percent_of_their_mean_size": null}, "RPBE-D3 against r²SCAN+rVV10": {"on_each_member's_sign": {"agree": 3, "disagree": 0}, "on_each_pair's_order": {"agree": 0, "disagree": 0, "too_close_to_tell": 3}, "mean_difference": -0.0267, "mean_absolute_difference_as_percent_of_the_mean_size": 6.3, "mean_absolute_difference_in_changes_between_members_as_percent_of_their_mean_size": null}, "HSE06-D3 against r²SCAN+rVV10": {"on_each_member's_sign": {"agree": 3, "disagree": 0}, "on_each_pair's_order": {"agree": 0, "disagree": 0, "too_close_to_tell": 3}, "mean_difference": -0.11, "mean_absolute_difference_as_percent_of_the_mean_size": 26.0, "mean_absolute_difference_in_changes_between_members_as_percent_of_their_mean_size": null}, "ωB97M-V against r²SCAN+rVV10": {"on_each_member's_sign": {"agree": 3, "disagree": 0}, "on_each_pair's_order": {"agree": 0, "disagree": 0, "too_close_to_tell": 3}, "mean_difference": -0.09, "mean_absolute_difference_as_percent_of_the_mean_size": 21.3, "mean_absolute_difference_in_changes_between_members_as_percent_of_their_mean_size": null}}}]}